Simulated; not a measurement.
{"formula": "Ba4FeOs2O12", "space_group": "R-3m", "property": "magnetic ground state among collinear orders", "method": {"name": "r²SCAN", "program": "dft", "known_error": "On oxides and halides that come out as metals without a U in our tests, it told rightly whether a magnet has a net moment or is an antiferromagnet in 25 of 44, and gave moments to 32 of 38 that have no magnetic order. Its competing phases and elements may have used any of our builds. Put on one zero, their energies agreed within 0.13 meV per atom in nine of ten, but about one magnetic run in fifty ended in another state."}, "notes": ["The moments are spins alone, and a site's is that within a sphere whose radius is about 0.4 of its atom's shortest bond. That holds only a third to three quarters of a 4d or 5d ion's spin.", "A label such as O1 counts that element's sites, in the structure's order.", "The values with spin–orbit coupling rest on a further run, with no atom moved and the spins started along c. All the others leave it out.", "Without a U, r²SCAN can turn an insulating oxide or halide with moments into a metal.", "The magnetic orders were compared without spin–orbit coupling, which is strong on Os, and can change which is lowest.", "r²SCAN can give a metal moments that are too large, or that the real one lacks, and can choose the wrong order."], "caution": "Some of these results are doubtful; see the notes after them.", "structure": {"cell": {"a": 5.687, "c": 27.672}, "sites": [["Ba", "6c", 0, 0, 0.1315], ["Ba", "6c", 0, 0, 0.2908], ["Fe", "3a", 0, 0, 0], ["Os", "6c", 0, 0, 0.4181], ["O", "18h", 0.1574, 0.8426, 0.4539], ["O", "18h", 0.1619, 0.8381, 0.6244]], "relaxed_in": "r²SCAN", "starting_structure": "a guess, made by putting other elements into another crystal's structure, and relaxing or resizing it with learned potentials"}, "values": {"magnetic_order": "ferrimagnetic", "kind_of_order_is_decided_in_this_method": true, "net_moment_μB_per_formula_unit": 2.0, "magnetisation_T": 0.09, "site_moments_μB": {"Fe": 3.84, "Os": -0.55, "O1": -0.08, "O2": 0.07}, "spin_polarisation_at_fermi_level_percent": -100, "whole_band_gap_of_the_insulating_spin_eV": 1.77, "with_spin_orbit": {"sizes_of_spin_moments_μB": {"Fe": 3.84, "Os": 0.52}, "net_spin_moment_μB_per_formula_unit": 2.14}, "without_it_on_the_same_k_points": {"sizes_of_spin_moments_μB": {"Fe": 3.84, "Os": 0.55}, "net_spin_moment_μB_per_formula_unit": 2.0}, "list_of_orders": [{"order": "parallel spins on Fe with Os opposed", "energy_meV_per_magnetic_atom": -103}, {"order": "spins opposed in none of the Fe–Fe pairs at 5.69 Å and all at 9.77 Å", "energy_meV_per_magnetic_atom": -87}, {"order": "spins opposed in 2/3 of the Fe–Fe pairs at 5.69 Å and 2/3 at 9.77 Å", "energy_meV_per_magnetic_atom": -57}, {"order": "spins opposed in 2/3 of the Fe–Fe pairs at 5.69 Å and 1/3 at 9.77 Å (0.4 μB on Os)", "energy_meV_per_magnetic_atom": -31}, {"order": "parallel spins (0.3 μB on Os)", "energy_meV_per_magnetic_atom": 0}]}, "ground_state": {"method": "r²SCAN", "program": "dft", "energy_above_hull_meV_per_atom": 0}, "notes_on_the_results": {"notes": ["By their coarse meshes of k-points, the list's energies can be several meV off.", "The polarisation is averaged over about 0.1 eV, and is negative since it favours the minority spin.", "Spins are opposed in all of the Fe–Os pairs at 4.04 Å and in none of the Os–Os pairs at 4.53 Å. The pairs that O bridges at over 140° are Fe–O–Os at 4.04 Å (178°), all opposed.", "This is the lowest state found from 14 collinear starts. The list's distances and energies, per Fe or Os atom, are from rougher runs with fewer k-points, on the structure relaxed from parallel spins. With the two compared states relaxed and with the full k-points, the best other state whose large spins aren't parallel lies 16.6 meV per Fe or Os atom higher. The list leaves out further states, from −40 up.", "It is a half-metal, with its gap in the majority spin."]}}